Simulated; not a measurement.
{"material": "I-42d CuBSe₂(110) on R-3c FeBO₃(10-14)", "family": "junctions of semiconductors and insulators", "design": {"substrate": "FeBO3", "film": "CuBSe2", "fit": 1}, "method": "One abrupt interface between two stoichiometric slabs in vacuum, at 0 K, with the film strained to the substrate. Indices are on the axes of each space group's standard setting. Each crystal was relaxed beforehand in r²SCAN+rVV10 in VASP. The learned potential PET-MAD ranked its faces and endings, and with D3 chose the arrangement, and but for magnetic metals and some other magnets set the film's thinning and inner displacements and each slab's far face, which DFT holds as they are. r²SCAN+rVV10 in our DFT code (PAW, 480 eV, dipole correction) relaxed up to 6 Å on each side of the interface, and the same atoms of each slab alone, for up to three pairs of endings. The values are those of the pair with the highest work of separation less the cost of its two cuts, which is the potential's less what the bare slabs gain in DFT. Band edges are those of the unstrained bulk crystals in HSE06, plus any spin–orbit shift from r²SCAN in VASP, lined up by the atoms' potentials in each slab's middle, and followed to the interface along any field there.", "check_against_measurements": {"summary": "The valence offsets were compared with published measurements on 103 pairs, whatever face was measured, and the conduction offsets on 40, many of them derived from measured gaps. They were 0.91 and 0.93 eV off (root mean square). Half of the valence offsets were within 0.38 eV, but 19 missed by over 1 eV, and the worst by 3.9 eV. Sorted afterwards, those with a face that is said to be made neutral by a partly filled plane, or with a warning of a field, did no better than predicting no change, and those with a gap of over 6 eV were about 1.2 eV off. The work and the dipole are unchecked. About a fifth of the library was added after this comparison: most of its magnets, ordered alloys and semimetals, every crystal of over 24 atoms, and those with Pr, Nd or a noble gas.", "properties": {"valence offset": {"bar": "missed, with a mean error in a change of 0.92 eV, against a bar of 0.35 and 1.76 for predicting no change", "least_change_taken_as_resolved": "0.95 eV"}, "conduction offset": {"bar": "missed, with a mean error in a change of 0.70 eV, against a bar of 0.35 and 1.42 for predicting no change", "least_change_taken_as_resolved": "0.95 eV"}}}, "known_limit": "Our DFT code often warns that a k-mesh, which is shifted off Γ, lacks the crystal's symmetry. For 107 bulk crystals with that warning, the HSE06 gaps were within 0.1 eV of VASP's. Its effect on the slabs is untested.", "warnings": ["HSE06 can miss a magnet's gap by over 1 eV. It makes those of iron(III)'s and chromium(III)'s oxides too wide, and those of manganese(II)'s compounds too narrow.", "Nothing tests how far the two crystals would react in time, or whether this interface could be grown. Other faces, endings or oxygen contents can give very different values."], "caution": "Some of these results are doubtful; see the notes after them.", "substrate": {"formula": "FeBO3", "space_group": "R-3c", "lattice_lengths_A": [4.614, 4.614, 14.378], "face": "(10-14)", "cells_in_the_ending": 1, "outer_planes_before_relaxing": "O₂, Fe₂B₂O₂ at 0.8 Å, O₂ at 1.6 Å, O₂ at 2.7 Å", "on_the_relaxed_bare_face": "each element's outermost atom lies at a depth of 0.0 Å for O, 0.7 Å for B and 0.9 Å for Fe", "space_group_note": "The group is that without the spins. The cell was relaxed in a magnetic order of lower symmetry.", "hse06_gap_eV": 3.73, "r2scan_rvv10_gap_without_spin_orbit_coupling_eV": 1.78, "spin_orbit_coupling_included": false, "bare_ionisation_energy_eV": 8.47, "bare_electron_affinity_eV": 4.74}, "film": {"formula": "CuBSe2", "space_group": "I-42d", "lattice_lengths_A": [5.273, 5.273, 9.643], "face": "(110)", "cells_in_the_ending": 1, "outer_planes_before_relaxing": "CuBSe, Se at 0.3 Å, CuBSe at 2.0 Å, Se at 2.2 Å", "on_the_relaxed_bare_face": "each element's outermost atom lies at a depth of 0.0 Å for Se, 1.1 Å for Cu and 1.2 Å for B", "note": "The lattice lengths are the unstrained crystal's, and the bare levels the strained film's.", "hse06_gap_eV": 2.34, "r2scan_rvv10_gap_without_spin_orbit_coupling_eV": 1.66, "spin_orbit_coupling_included": true, "bare_ionisation_energy_eV": 5.27, "bare_electron_affinity_eV": 2.93}, "fit": "2 cells of CuBSe₂(110) on 2 of FeBO₃(10-14), with [1-10] along [20-2-1], in 66.1 Å² and 220 atoms; the film is strained by −3.9% and −4.3% in the plane and +3.1% along its normal", "values": {"valence_offset_eV": 2.3, "conduction_offset_eV": 0.91, "work_of_separation_J_per_m2": 0.68, "shortest_distance_across_A": 1.36, "interface_dipole_eV": -0.9, "alignment": "staggered (type II), with the lower conduction edge in FeBO₃ and the higher valence edge in CuBSe₂"}, "standard_errors": {"valence_offset_eV": 0.2, "conduction_offset_eV": 0.2, "interface_dipole_eV": 0.2}, "definitions": {"valence_offset_eV": "The film's valence edge less the substrate's.", "conduction_offset_eV": "The film's conduction edge less the substrate's.", "work_of_separation_J_per_m2": "The energy to part the interface into two relaxed slabs, with the film still strained.", "shortest_distance_across_A": "The shortest distance between an atom of the substrate and one of the film.", "interface_dipole_eV": "How far joining raises the film's levels against the substrate's, from where a common vacuum level puts them.", "standard_errors": "Rough allowances for tied endings, a field in a slab, charge in r²SCAN's bands or a semimetal's gap on the k-mesh. They aren't statistical, and leave out the method's own error."}, "search": ["the learned potential PET-MAD, with D3's dispersion, relaxed 32 placings, and has a work of separation of 0.71 J/m² for this one", "FeBO₃ ends, before relaxing and in one cell of its face, in O₂, Fe₂B₂O₂ at 0.8 Å, O₂ at 1.6 Å, O₂ at 2.7 Å", "CuBSe₂ ends, before relaxing and in one cell of its face, in CuBSe, Se at 0.3 Å, CuBSe at 2.0 Å, Se at 2.2 Å", "the potential has no spin, and was given Ga in place of Fe"], "other_endings": [], "bonding": "shortest distance across 1.36 Å (B–O, the film's atom first); contacts within 1.17 times their covalent radii and 0.7 Å of both atoms' shortest: B–O 1.5 per nm² at 1.36 Å, Cu–O 1.5 per nm² at 2.02 Å, Se–Fe 3.0 per nm² at 2.57–2.60 Å", "magnetism": ["bulk FeBO₃ is antiferromagnetic, with 4.1 µB on Fe, which came lowest from 6 collinear starts in VASP's r²SCAN before it was relaxed, by 56 meV for each magnetic atom; longer and non-collinear orders weren't tried, and the real crystal's may differ", "in our DFT code's spheres, which differ from VASP's, its magnetic atoms nearest the interface have 3.6 to 3.8 µB on Fe, against 3.8 µB on Fe at the bare face; inside the slab they have 3.9 µB on Fe", "FeBO₃'s cells are counted as magnetic ones, and its slab's moments needn't cancel", "with spins started as in the bulk, the joined cell has 0.1 µB, and its parts 0.0"], "moments_of_the_structures_atoms_bohr_magnetons": [-0.13, 0.13, 3.74, -3.74, 0.0, -0.0, -0.01, 0.01, 0.02, -0.02, 0.03, -0.03, 3.88, -3.88, -0.0, 0.0, -0.0, 0.0, 0.0, -0.0, -0.0, 0.0, 3.89, -3.89, 0.0, -0.0, 0.0, -0.0, 0.0, -0.0, -0.0, 0.0, 3.93, -3.93, -0.0, 0.0, -0.0, 0.0, 0.0, -0.0, -0.0, 0.0, 3.92, -3.91, -0.0, -0.0, 0.0, -0.0, -0.0, -0.01, -0.0, 0.0, 3.89, -3.88, 0.0, 0.0, 0.0, -0.0, 0.03, -0.04, 0.03, 0.03, 3.75, -3.75, -0.0, 0.0, -0.01, -0.01, -0.11, 0.09, -0.13, 0.13, 3.74, -3.74, 0.0, -0.0, -0.01, 0.01, 0.02, -0.02, 0.03, -0.03, 3.88, -3.88, -0.0, 0.0, -0.0, 0.0, 0.0, -0.0, -0.0, 0.0, 3.89, -3.89, 0.0, -0.0, 0.0, -0.0, 0.0, -0.0, -0.0, 0.0, 3.93, -3.93, -0.0, 0.0, 0.0, -0.0, 0.0, -0.0, -0.0, 0.0, 3.91, -3.92, -0.0, 0.0, -0.0, 0.0, -0.0, -0.0, 0.0, 0.0, 3.9, -3.9, 0.0, -0.0, 0.0, -0.0, 0.0, 0.0, 0.01, 0.0, 3.6, -3.76, -0.0, 0.0, -0.01, 0.0, -0.11, 0.01, 0.0, 0.0, 0.0, 0.0, 0.0, 0.0, 0.0, 0.0, 0.0, 0.0, -0.0, 0.0, 0.0, 0.0, 0.0, 0.0, 0.0, 0.0, 0.0, 0.0, 0.0, 0.0, -0.0, 0.0, 0.0, 0.0, 0.0, 0.0, 0.0, 0.01, 0.0, 0.0, 0.0, -0.0, 0.0, 0.0, 0.01, 0.16, -0.0, -0.01, 0.0, 0.0, 0.0, 0.0, 0.0, 0.0, 0.0, 0.0, 0.0, 0.0, 0.0, 0.0, 0.0, 0.0, 0.0, 0.0, 0.0, 0.0, 0.0, 0.0, 0.0, 0.0, 0.0, 0.0, 0.0, 0.0, 0.0, 0.0, 0.0, 0.0, 0.0, 0.0, 0.02, 0.04, -0.01, 0.0, -0.01, 0.03, 0.0, 0.04], "structure": {"cell_A": [[0.0, 7.166, 0.0], [-9.228, 0.0, 0.0], [0.0, 0.0, 51.2]], "symbols": "O O Fe Fe B B O O O O O O Fe Fe B B O O O O O O Fe Fe B B O O O O O O Fe Fe B B O O O O O O Fe Fe B B O O O O O O Fe Fe B B O O O O O O Fe Fe B B O O O O O O Fe Fe B B O O O O O O Fe Fe B B O O O O O O Fe Fe B B O O O O O O Fe Fe B B O O O O O O Fe Fe B B O O O O O O Fe Fe B B O O O O O O Fe Fe B B O O O O Se Cu B Se Se Cu B Se Se Cu B Se Se Cu B Se Se Cu B Se Se Cu B Se Se Cu B Se Se Cu B Se Se Cu B Se Se Cu B Se Se Cu B Se Se Cu B Se Se Cu B Se Se Cu B Se Se Cu B Se Se Cu B Se Se Cu B Se Se Cu B Se Se Cu B Se Se Cu B Se", "substrate_atoms": 140, "positions_from_the_learned_potential_A": [[-3.12, 4.49, 6.88], [-1.5, 0.9, 6.88], [-4.7, 0.07, 7.77], [-4.53, 3.65, 7.77], [-2.23, 1.81, 7.56], [-2.39, 5.39, 7.56], [-3.63, 1.83, 7.53], [-0.98, 5.41, 7.53], [-1.57, 2.76, 8.39], [-3.05, 6.35, 8.39], [-0.71, 0.35, 9.57], [-3.91, 3.93, 9.56], [-2.28, 3.04, 10.26], [-2.33, 6.63, 10.26], [-4.62, 4.84, 10.31], [-4.61, 1.26, 10.31], [-1.38, 4.85, 10.26], [-3.24, 1.27, 10.26], [-3.92, 5.75, 11.08], [-0.69, 2.17, 11.08], [-3.0, 3.35, 12.11], [-1.62, 6.94, 12.11], [-4.61, 6.03, 12.91], [-4.61, 2.45, 12.91], [-2.31, 0.66, 12.91], [-2.31, 4.24, 12.91], [-3.69, 0.66, 12.91], [-0.93, 4.24, 12.91], [-1.62, 1.55, 13.71], [-3.0, 5.13, 13.71], [-0.69, 6.32, 14.78], [-3.92, 2.74, 14.78], [-2.31, 1.84, 15.58], [-2.31, 5.42, 15.58], [-4.61, 3.63, 15.58], [-4.61, 0.05, 15.58], [-1.38, 3.63, 15.58], [-3.24, 0.05, 15.58], [-3.92, 4.52, 16.38], [-0.69, 0.93, 16.38], [-3.0, 2.13, 17.46], [-1.62, 5.71, 17.46], [-4.61, 4.81, 18.25], [-4.61, 1.23, 18.25], [-2.31, 6.6, 18.25], [-2.31, 3.02, 18.25], [-3.69, 6.6, 18.25], [-0.93, 3.02, 18.25], [-1.62, 0.32, 19.05], [-3.0, 3.9, 19.05], [-0.66, 5.09, 20.09], [-3.93, 1.5, 20.09], [-2.32, 0.64, 20.85], [-2.3, 4.23, 20.82], [-4.62, 2.41, 20.85], [-4.61, 6.0, 20.87], [-1.37, 2.43, 20.91], [-3.24, 6.0, 20.9], [-3.91, 3.33, 21.6], [-0.68, 6.93, 21.58], [-2.98, 0.92, 22.73], [-1.65, 4.53, 22.68], [-4.55, 3.59, 23.36], [-4.62, 7.14, 23.48], [-2.28, 5.46, 23.52], [-2.31, 1.85, 23.52], [-3.67, 5.39, 23.6], [-0.92, 1.85, 23.58], [-1.54, 6.34, 24.21], [-3.02, 2.8, 24.23], [-7.73, 4.49, 6.88], [-6.11, 0.9, 6.88], [-0.09, 0.07, 7.77], [-9.14, 3.65, 7.77], [-6.84, 1.81, 7.56], [-7.0, 5.39, 7.56], [-8.24, 1.83, 7.53], [-5.6, 5.41, 7.53], [-6.18, 2.76, 8.39], [-7.66, 6.35, 8.39], [-5.32, 0.35, 9.57], [-8.52, 3.93, 9.56], [-6.9, 3.04, 10.26], [-6.95, 6.63, 10.26], [-0.0, 4.84, 10.31], [-9.23, 1.26, 10.31], [-5.99, 4.85, 10.26], [-7.85, 1.27, 10.26], [-8.54, 5.75, 11.08], [-5.31, 2.17, 11.08], [-7.61, 3.35, 12.11], [-6.23, 6.94, 12.11], [-9.23, 6.03, 12.91], [-9.23, 2.45, 12.91], [-6.92, 0.66, 12.91], [-6.92, 4.24, 12.91], [-8.3, 0.66, 12.91], [-5.54, 4.24, 12.91], [-6.23, 1.55, 13.71], [-7.61, 5.13, 13.71], [-5.3, 6.32, 14.78], [-8.54, 2.74, 14.78], [-6.92, 1.84, 15.58], [-6.92, 5.42, 15.58], [-9.23, 3.63, 15.58], [-9.23, 0.05, 15.58], [-5.99, 3.63, 15.58], [-7.85, 0.05, 15.58], [-8.54, 4.52, 16.38], [-5.3, 0.93, 16.38], [-7.61, 2.13, 17.46], [-6.23, 5.71, 17.46], [-9.23, 4.81, 18.25], [-9.23, 1.23, 18.25], [-6.92, 6.6, 18.25], [-6.92, 3.02, 18.25], [-8.3, 6.6, 18.25], [-5.54, 3.02, 18.25], [-6.23, 0.32, 19.05], [-7.61, 3.9, 19.05], [-5.31, 5.09, 20.11], [-8.52, 1.53, 20.13], [-6.91, 0.64, 20.89], [-6.91, 4.2, 20.88], [-9.23, 2.42, 20.9], [-9.2, 6.01, 20.84], [-6.0, 2.42, 20.9], [-7.83, 6.0, 20.92], [-8.52, 3.31, 21.71], [-5.31, 6.89, 21.66], [-7.65, 0.95, 22.87], [-6.25, 4.38, 22.88], [-0.09, 3.76, 23.39], [-0.09, 0.03, 23.37], [-6.87, 5.44, 23.58], [-6.81, 1.52, 23.81], [-8.27, 5.46, 23.55], [-5.48, 1.8, 23.54], [-6.18, 6.37, 24.24], [-7.28, 1.93, 25.03], [-6.55, 5.69, 44.32], [-5.87, 0.43, 43.23], [-6.01, 4.26, 43.14], [-2.33, 6.08, 43.49], [-4.45, 4.09, 41.88], [-7.58, 5.72, 42.16], [-3.31, 5.78, 41.71], [-4.39, 0.33, 41.47], [-2.13, 5.68, 39.98], [-5.51, 4.05, 39.76], [-5.55, 0.48, 39.77], [-6.76, 6.01, 39.66], [-4.42, 0.62, 38.07], [-3.19, 5.84, 37.88], [-7.85, 5.84, 37.88], [-4.42, 3.89, 37.68], [-6.72, 5.69, 36.15], [-5.49, 0.47, 35.95], [-5.54, 4.05, 35.95], [-2.11, 5.99, 35.76], [-4.42, 4.2, 34.22], [-7.8, 5.84, 34.03], [-3.23, 5.84, 34.03], [-4.42, 0.31, 33.84], [-2.11, 5.69, 32.3], [-5.49, 4.05, 32.11], [-5.54, 0.47, 32.11], [-6.73, 5.99, 31.92], [-4.5, 0.63, 30.34], [-3.3, 5.82, 30.33], [-7.84, 5.87, 30.2], [-4.47, 3.85, 29.98], [-6.71, 5.66, 28.47], [-5.34, 0.33, 27.81], [-5.6, 3.94, 28.23], [-2.17, 5.98, 28.29], [-4.56, 4.4, 26.52], [-2.92, 2.67, 26.31], [-3.67, 6.14, 26.99], [-3.93, 0.53, 25.94], [-1.94, 2.1, 44.32], [-1.26, 4.01, 43.23], [-1.4, 0.68, 43.14], [-6.95, 2.5, 43.49], [-9.07, 0.51, 41.88], [-2.96, 2.14, 42.16], [-7.92, 2.2, 41.71], [-9.0, 3.92, 41.47], [-6.75, 2.1, 39.98], [-0.9, 0.47, 39.76], [-0.94, 4.06, 39.77], [-2.15, 2.42, 39.66], [-9.03, 4.2, 38.07], [-7.8, 2.26, 37.88], [-3.23, 2.26, 37.88], [-9.03, 0.31, 37.68], [-2.11, 2.1, 36.15], [-0.88, 4.05, 35.95], [-0.93, 0.47, 35.95], [-6.73, 2.41, 35.76], [-9.03, 0.62, 34.22], [-3.19, 2.26, 34.03], [-7.85, 2.26, 34.03], [-9.03, 3.89, 33.84], [-6.72, 2.1, 32.3], [-0.88, 0.47, 32.11], [-0.93, 4.05, 32.11], [-2.11, 2.41, 31.92], [-9.0, 4.2, 30.36], [-7.72, 2.27, 30.1], [-3.26, 2.25, 30.2], [-9.02, 0.34, 30.02], [-2.11, 2.13, 28.51], [-0.84, 4.07, 28.17], [-0.97, 0.46, 28.31], [-6.73, 2.28, 27.95], [-0.01, 0.5, 26.53], [-8.27, 5.59, 26.78], [-8.01, 2.13, 26.17], [-0.03, 3.74, 25.91]], "relaxed_positions_A": [[-3.12, 4.49, 6.88], [-1.5, 0.9, 6.88], [-4.7, 0.07, 7.77], [-4.53, 3.65, 7.77], [-2.23, 1.81, 7.56], [-2.39, 5.39, 7.56], [-3.63, 1.83, 7.53], [-0.98, 5.41, 7.53], [-1.57, 2.76, 8.39], [-3.05, 6.35, 8.39], [-0.71, 0.35, 9.57], [-3.91, 3.93, 9.56], [-2.28, 3.04, 10.26], [-2.33, 6.63, 10.26], [-4.62, 4.84, 10.31], [-4.61, 1.26, 10.31], [-1.38, 4.85, 10.26], [-3.24, 1.27, 10.26], [-3.92, 5.75, 11.08], [-0.69, 2.17, 11.08], [-3.0, 3.35, 12.11], [-1.62, 6.94, 12.11], [-4.61, 6.03, 12.91], [-4.61, 2.45, 12.91], [-2.31, 0.66, 12.91], [-2.31, 4.24, 12.91], [-3.69, 0.66, 12.91], [-0.93, 4.24, 12.91], [-1.62, 1.55, 13.71], [-3.0, 5.13, 13.71], [-0.69, 6.32, 14.78], [-3.92, 2.74, 14.78], [-2.31, 1.84, 15.58], [-2.31, 5.42, 15.58], [-4.61, 3.63, 15.58], [-4.61, 0.05, 15.58], [-1.38, 3.63, 15.58], [-3.24, 0.05, 15.58], [-3.92, 4.52, 16.38], [-0.69, 0.93, 16.38], [-3.0, 2.13, 17.46], [-1.62, 5.71, 17.46], [-4.61, 4.81, 18.25], [-4.61, 1.23, 18.25], [-2.31, 6.6, 18.25], [-2.31, 3.02, 18.25], [-3.69, 6.6, 18.25], [-0.93, 3.02, 18.25], [-1.62, 0.32, 19.05], [-3.0, 3.9, 19.05], [-0.67, 5.12, 20.11], [-3.93, 1.52, 20.11], [-2.33, 0.64, 20.92], [-2.3, 4.23, 20.88], [-4.62, 2.42, 20.89], [-4.62, 6.0, 20.9], [-1.37, 2.43, 20.92], [-3.25, 6.01, 20.92], [-3.92, 3.32, 21.65], [-0.68, 6.92, 21.66], [-2.96, 0.93, 22.8], [-1.66, 4.53, 22.73], [-4.57, 3.57, 23.46], [-4.63, 7.13, 23.56], [-2.31, 5.43, 23.59], [-2.29, 1.85, 23.58], [-3.69, 5.37, 23.66], [-0.9, 1.86, 23.62], [-1.57, 6.3, 24.3], [-2.99, 2.78, 24.3], [-7.73, 4.49, 6.88], [-6.11, 0.9, 6.88], [-0.09, 0.07, 7.77], [-9.14, 3.65, 7.77], [-6.84, 1.81, 7.56], [-7.0, 5.39, 7.56], [-8.24, 1.83, 7.53], [-5.6, 5.41, 7.53], [-6.18, 2.76, 8.39], [-7.66, 6.35, 8.39], [-5.32, 0.35, 9.57], [-8.52, 3.93, 9.56], [-6.9, 3.04, 10.26], [-6.95, 6.63, 10.26], [-0.0, 4.84, 10.31], [-9.23, 1.26, 10.31], [-5.99, 4.85, 10.26], [-7.85, 1.27, 10.26], [-8.54, 5.75, 11.08], [-5.31, 2.17, 11.08], [-7.61, 3.35, 12.11], [-6.23, 6.94, 12.11], [-9.23, 6.03, 12.91], [-9.23, 2.45, 12.91], [-6.92, 0.66, 12.91], [-6.92, 4.24, 12.91], [-8.3, 0.66, 12.91], [-5.54, 4.24, 12.91], [-6.23, 1.55, 13.71], [-7.61, 5.13, 13.71], [-5.3, 6.32, 14.78], [-8.54, 2.74, 14.78], [-6.92, 1.84, 15.58], [-6.92, 5.42, 15.58], [-9.23, 3.63, 15.58], [-9.23, 0.05, 15.58], [-5.99, 3.63, 15.58], [-7.85, 0.05, 15.58], [-8.54, 4.52, 16.38], [-5.3, 0.93, 16.38], [-7.61, 2.13, 17.46], [-6.23, 5.71, 17.46], [-9.23, 4.81, 18.25], [-9.23, 1.23, 18.25], [-6.92, 6.6, 18.25], [-6.92, 3.02, 18.25], [-8.3, 6.6, 18.25], [-5.54, 3.02, 18.25], [-6.23, 0.32, 19.05], [-7.61, 3.9, 19.05], [-5.31, 5.1, 20.12], [-8.53, 1.53, 20.14], [-6.93, 0.65, 20.96], [-6.91, 4.21, 20.94], [-9.23, 2.42, 20.92], [-9.21, 6.01, 20.89], [-5.99, 2.42, 20.92], [-7.84, 6.01, 20.94], [-8.53, 3.31, 21.71], [-5.32, 6.88, 21.69], [-7.62, 0.97, 22.92], [-6.28, 4.41, 22.91], [-0.09, 3.72, 23.46], [-0.1, 0.02, 23.5], [-6.91, 5.42, 23.64], [-6.81, 1.55, 23.86], [-8.3, 5.44, 23.63], [-5.48, 1.8, 23.61], [-6.2, 6.34, 24.32], [-7.29, 2.0, 25.06], [-6.55, 5.69, 44.37], [-5.87, 0.42, 43.28], [-6.02, 4.26, 43.2], [-2.33, 6.08, 43.55], [-4.45, 4.09, 41.93], [-7.58, 5.72, 42.22], [-3.31, 5.78, 41.77], [-4.39, 0.33, 41.52], [-2.14, 5.68, 40.04], [-5.51, 4.05, 39.81], [-5.55, 0.48, 39.83], [-6.76, 6.01, 39.72], [-4.42, 0.62, 38.12], [-3.19, 5.84, 37.93], [-7.85, 5.84, 37.93], [-4.42, 3.89, 37.74], [-6.73, 5.68, 36.2], [-5.5, 0.46, 36.01], [-5.54, 4.05, 36.01], [-2.12, 5.99, 35.82], [-4.42, 4.2, 34.28], [-7.8, 5.84, 34.09], [-3.24, 5.84, 34.09], [-4.42, 0.31, 33.89], [-2.11, 5.68, 32.36], [-5.5, 4.05, 32.16], [-5.54, 0.46, 32.16], [-6.73, 5.99, 31.97], [-4.49, 0.62, 30.39], [-3.29, 5.82, 30.37], [-7.83, 5.87, 30.24], [-4.47, 3.85, 30.03], [-6.69, 5.65, 28.51], [-5.31, 0.32, 27.87], [-5.56, 3.92, 28.27], [-2.16, 5.97, 28.32], [-4.53, 4.37, 26.56], [-2.8, 2.68, 26.31], [-3.69, 6.14, 27.06], [-3.94, 0.54, 26.0], [-1.94, 2.1, 44.37], [-1.26, 4.01, 43.28], [-1.4, 0.68, 43.2], [-6.95, 2.49, 43.55], [-9.07, 0.5, 41.93], [-2.97, 2.14, 42.22], [-7.93, 2.2, 41.77], [-9.01, 3.91, 41.52], [-6.75, 2.1, 40.04], [-0.9, 0.47, 39.81], [-0.94, 4.06, 39.83], [-2.15, 2.42, 39.72], [-9.03, 4.2, 38.12], [-7.8, 2.25, 37.93], [-3.24, 2.26, 37.93], [-9.03, 0.31, 37.74], [-2.11, 2.1, 36.2], [-0.88, 4.05, 36.01], [-0.93, 0.46, 36.01], [-6.73, 2.41, 35.82], [-9.03, 0.62, 34.28], [-3.19, 2.25, 34.09], [-7.85, 2.26, 34.09], [-9.03, 3.89, 33.89], [-6.73, 2.1, 32.36], [-0.88, 0.46, 32.16], [-0.93, 4.05, 32.16], [-2.12, 2.41, 31.97], [-9.0, 4.2, 30.42], [-7.74, 2.27, 30.14], [-3.26, 2.25, 30.25], [-9.02, 0.34, 30.06], [-2.11, 2.13, 28.55], [-0.81, 4.06, 28.27], [-0.96, 0.45, 28.35], [-6.71, 2.26, 28.0], [0.01, 0.5, 26.54], [-8.26, 5.57, 26.83], [-8.0, 2.15, 26.21], [-0.08, 3.72, 26.03]], "largest_force_eV_per_A": 0.06}, "notes_on_the_results": {"warnings": ["In the slab of CuBSe₂, the elements' potentials have shifted from the bulk's by amounts that differ by 0.32 eV, and their mean places its edges.", "In r²SCAN's narrower gaps the two crystals' bands overlap, so charge that passes between them may make the offsets too small."]}, "run_times": ["structure search with the learned potential PET-MAD and D3 (220 atoms): 610 s on 16 vCPUs (AMD EPYC).", "r²SCAN+rVV10 potentials and edges of a bulk crystal in our DFT code, 2 runs (8 to 10 atoms): 9 to 12 s each on 16 vCPUs (AMD EPYC).", "HSE06 band edges of a bulk crystal in our DFT code, 2 runs (8 to 10 atoms): 15 to 19 s each on 16 vCPUs (AMD EPYC).", "r²SCAN+rVV10 relaxation of a slab in our DFT code, 3 runs (80 to 220 atoms): 90 to 1,427 s each on 16 vCPUs (AMD EPYC, Intel Xeon).", "r²SCAN+rVV10 single point of a slab in our DFT code, 3 runs (80 to 220 atoms): 36 to 1,623 s each on 16 vCPUs (AMD EPYC, Intel Xeon)."]}